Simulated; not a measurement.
{"formula": "Li7B18Cl", "space_group": "Amm2", "property": "band gap", "method": {"name": "HSE06, without phonons or spin–orbit coupling, but for the values that name the coupling", "program": "dft", "known_error": "In our tests on 150 semiconductors to which it gave 1 to 4 eV, HSE06 missed the measured gap by 0.3 eV on average, and was up to about 1 eV too narrow in ionic ones."}, "structure": {"cell": {"a": 4.165, "b": 8.235, "c": 14.318}, "sites": [["Li", "2a", 0, 0, 0], ["Li", "2a", 0, 0, 0.4084], ["Li", "2b", 0.5, 0, 0.6351], ["Li", "4d", 0, 0.2251, 0.815], ["Li", "4d", 0, 0.2335, 0.1239], ["B", "4c", 0.2037, 0, 0.2165], ["B", "4e", 0.5, 0.1035, 0.4899], ["B", "4e", 0.5, 0.1036, 0.9417], ["B", "4e", 0.5, 0.108, 0.1552], ["B", "4e", 0.5, 0.1076, 0.2782], ["B", "4e", 0.5, 0.2093, 0.3823], ["B", "4e", 0.5, 0.2126, 0.051], ["B", "8f", 0.2057, 0.25, 0.4662], ["Cl", "2a", 0, 0, 0.7096]], "relaxed_in": "r²SCAN", "starting_structure": "a guess, made by putting other elements into another crystal's structure, and relaxing or resizing it with learned potentials"}, "values": {"band_gap_eV": 1.91, "gap_type": "direct", "valence_top_at": "Γ", "conduction_bottom_at": "Γ", "least_direct_gap_eV": 1.91, "band_gap_with_spin_orbit_eV": 1.91}, "ground_state": {"method": "r²SCAN", "program": "dft", "energy_above_hull_meV_per_atom": 0, "band_gap_eV": 1.47, "magnetic_order": "none"}, "notes_on_the_results": {"notes": ["Spin–orbit coupling doesn't change the gap in r²SCAN on this structure, and so is taken not to change HSE06's."]}, "run_times": {"this_property": ["HSE06 single point with band energies (26 atoms, 64 k-points, bands at 2 k-points): 39 s on 16 vCPUs (Intel Xeon).", "r²SCAN+SOC single point with band energies (26 atoms, 54 k-points, with a search for the band edges over many further k-points): 45 s on 16 vCPUs (Intel Xeon).", "Together these used 22 vCPU-minutes.", "Of these, the runs added for a study of the band edges with spin–orbit coupling (methods run: r²SCAN+SOC) used 12 vCPU-minutes.", "A calculation may also rest on runs that weren't added for it."]}}